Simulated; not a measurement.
{"formula": "PdIn3", "space_group": "Pnma", "property": "orbital make-up of the electronic states", "method": {"name": "r²SCAN, with Löwdin's projections of the states", "program": "our DFT code", "known_error": "In our tests on 61 crystals, our DFT code and VASP agreed within 0.05 eV on a centre and 1 point on a share nine times in ten, but another choice of orbitals often changes a share by 10 to 60% of itself, and typically moves a centre by 0.1 eV, or by 0.3 for an early metal's d and 0.7 for a metal's p."}, "notes": ["Our DFT code projects the states on free atoms' orbitals, made orthogonal by Löwdin's method, and our own script averages over energy, so counts and shares are approximate.", "A shell's centre is the mean energy of the middle 80% of its filled states, over all its element's atoms, and its marks are the means around their 10% and 90% points. Its count includes its share of the bonds, so a formally empty shell has one too.", "Energies are from the Fermi level, and states are counted down to −12 eV, or −17 for In 5s and In 5p. A shell may have gaps between its marks, so its centre is a mean and needn't be a level. Weight in a distant band can pull a mark far out, and the centre too.", "Densities of states are of both spins, and are converged to about 5%, except beside narrow peaks and in dips. Those at the Fermi level are averaged over about 0.1 eV, so beside a steep edge they take in its tail.", "The rest of the states lies in shells that aren't named, such as most elements' outer s, or in no orbital, as between the atoms. Most metals' empty p shells aren't projected on, so their neighbours' counts and shares take in part of that weight.", "These states are calculated without spin–orbit coupling, which would split In 5p."], "structure": {"cell": {"a": 7.337, "b": 8.482, "c": 5.552}, "sites": [["Pd", "4c", 0.1283, 0.25, 0.0609], ["In", "4c", 0.5048, 0.25, 0.9171], ["In", "8d", 0.1746, 0.5483, 0.8575]], "relaxed_in": "r²SCAN", "starting_structure": "a guess, made by putting other elements into a known structure and scaling its cell"}, "values": {"filled_shells": {"Pd 4d": {"electrons_per_atom": 9.3, "centre_eV": -3.69, "lower_mark_eV": -5.0, "upper_mark_eV": -2.3}, "In 5s": {"electrons_per_atom": 1.1, "centre_eV": -5.49, "lower_mark_eV": -8.8, "upper_mark_eV": -1.2}, "In 5p": {"electrons_per_atom": 1.9, "centre_eV": -3.66, "lower_mark_eV": -7.9, "upper_mark_eV": -0.7}}, "states_at_the_fermi_level_per_eV_per_atom": 0.3, "mean_states_per_eV_per_atom_in_ranges_from_the_fermi_level": {"−1.5 to 0 eV": 0.38, "−0.3 to 0 eV": 0.33, "0 to 0.3 eV": 0.3, "0 to 1.5 eV": 0.37}, "shares_at_the_fermi_level_percent": {"In 5p": 55, "In 5s": 26, "Pd 4d": 14, "the rest": 5}, "states_at_the_fermi_level_per_eV_per_atom_of_its_element": {"Pd 4d": 0.17, "In 5s": 0.11, "In 5p": 0.22}}, "ground_state": {"method": "r²SCAN", "program": "our DFT code", "energy_above_hull_meV_per_atom": 47, "magnetic_order": "none"}, "notes_on_the_results": {"notes": ["Within 1.5 eV of the Fermi level the density of states, per eV and atom and averaged over about 0.1 eV, is highest (0.49) at +1.40 eV. Within 1.5 eV of the Fermi level it is lowest (0.29) at +0.35 eV."]}, "run_times": {"this_property": ["Our DFT code, r²SCAN single point with density of states (16 atoms, 175 k-points, 864-point k-mesh for the density of states): 85 s on 16 vCPUs (Intel Xeon)."]}}